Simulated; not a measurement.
{"formula": "RaGdAuSe3", "space_group": "Cmcm", "property": "Bader charges", "method": {"name": "r²SCAN+rVV10, with Bader's analysis of the density", "program": "our DFT code", "known_error": "In our tests on over 100 crystals, our DFT code's and VASP's mean charges of an element differed by 0.01 e in the median, and by about 0.3 e at most, in perchlorates, where our DFT code's match a calculation with all the electrons."}, "notes": ["Sites are numbered by element in the order of the structure's list, and are given only where an element's atoms differ by 0.05 e or more.", "A Bader charge is not an oxidation state: in a salt it's usually smaller, and in an alloy it also counts how the atoms share the space.", "Our own script averages the atoms' charges, and gives any maximum of the density on a bond between two like atoms of a non-metal or metalloid to those atoms.", "The values leave out spin–orbit coupling.", "The remaining notes are on the crystal's structure and ground state.", "Nearly all the compounds of Ra from which the hull is built are copies of like elements' compounds, so a missing competing phase is likelier than usual.", "The gap in r²SCAN+rVV10 is typically 20 to 30% too narrow, by our tests.", "r²SCAN+rVV10 can choose the wrong magnetic order, or give one to a crystal that really has none."], "structure": {"cell": {"a": 4.272, "b": 14.402, "c": 10.761}, "sites": [["Ra", "4c", 0, 0.2502, 0.25], ["Gd", "4a", 0, 0, 0], ["Au", "4c", 0, 0.5378, 0.25], ["Se", "4c", 0, 0.926, 0.25], ["Se", "8f", 0, 0.3639, 0.5481]], "relaxed_in": "r²SCAN+rVV10", "starting_structure": "a guess, made by putting other elements into another crystal's structure, with its cell estimated from like compounds, by learned potentials and a fit to DFT's volumes"}, "values": {"mean_charges_e": {"Ra": 1.49, "Gd": 1.86, "Au": -0.22, "Se": -1.04}, "charges_of_unlike_sites_e": {"Se1": -0.98, "Se2": -1.08}, "mean_basin_volumes_Å3": {"Ra": 30.1, "Gd": 17.2, "Au": 23.7, "Se": 31.5}}, "ground_state": {"method": "r²SCAN+rVV10", "program": "our DFT code", "energy_above_hull_meV_per_atom": 0, "magnetic_order": "antiferromagnetic"}, "run_times": {"this_property": ["Our DFT code, r²SCAN+rVV10 single point with Bader charges (24 atoms, 96 k-points, spin-polarised): 10 min on 16 vCPUs (Intel Xeon)."]}}